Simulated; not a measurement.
{"material": "Pmc2₁ AlGaN₂(100) [wurtzite (11-20)] on R-3 BaSnF₆(10-10)", "family": "junctions of semiconductors and insulators", "design": {"substrate": "BaSnF6", "film": "AlGaN2", "fit": 1}, "method": "One abrupt interface between two stoichiometric slabs in vacuum, at 0 K, with the film strained to the substrate. Indices are on the axes of each space group's standard setting. Each crystal was relaxed beforehand in r²SCAN+rVV10 in VASP. The learned potential PET-MAD ranked its faces and endings, and with D3 chose the arrangement, and but for magnetic metals and some other magnets set the film's thinning and inner displacements and each slab's far face, which DFT holds as they are. r²SCAN+rVV10 in our DFT code (PAW, 480 eV, dipole correction) relaxed up to 6 Å on each side of the interface, and the same atoms of each slab alone, for up to three pairs of endings. The values are those of the pair with the highest work of separation less the cost of its two cuts, which is the potential's less what the bare slabs gain in DFT. Band edges are those of the unstrained bulk crystals in HSE06, plus any spin–orbit shift from r²SCAN in VASP, lined up by the atoms' potentials in each slab's middle, and followed to the interface along any field there.", "check_against_measurements": {"summary": "The valence offsets were compared with published measurements on 103 pairs, whatever face was measured, and the conduction offsets on 40, many of them derived from measured gaps. They were 0.91 and 0.93 eV off (root mean square). Half of the valence offsets were within 0.38 eV, but 19 missed by over 1 eV, and the worst by 3.9 eV. Sorted afterwards, those with a face that is said to be made neutral by a partly filled plane, or with a warning of a field, did no better than predicting no change, and those with a gap of over 6 eV were about 1.2 eV off. The work and the dipole are unchecked. About a fifth of the library was added after this comparison: most of its magnets, ordered alloys and semimetals, every crystal of over 24 atoms, and those with Pr, Nd or a noble gas.", "properties": {"valence offset": {"bar": "missed, with a mean error in a change of 0.92 eV, against a bar of 0.35 and 1.76 for predicting no change", "least_change_taken_as_resolved": "0.95 eV"}, "conduction offset": {"bar": "missed, with a mean error in a change of 0.70 eV, against a bar of 0.35 and 1.42 for predicting no change", "least_change_taken_as_resolved": "0.95 eV"}}}, "warnings": ["Under this face, AlGaN₂'s ordered cell has planes with unlike shares of Ga and Al, where a random alloy's are alike. So its bare levels and the values belong to this ordering and ending, and needn't be the alloy's.", "AlGaN₂ is a small ordered cell, which stands for a crystal whose mixed atoms are usually disordered. Its gap and band edges may differ from a random one's by a few tenths of an eV.", "Nothing tests how far the two crystals would react in time, or whether this interface could be grown. Other faces, endings or oxygen contents can give very different values."], "caution": "Some of these results are doubtful; see the notes after them.", "substrate": {"formula": "BaSnF6", "space_group": "R-3", "lattice_lengths_A": [7.32, 7.32, 7.318], "face": "(10-10)", "cells_in_the_ending": 1, "outer_planes_before_relaxing": "F, F at 0.4 Å, F at 1.1 Å, BaSn at 1.5 Å (the cut goes through a plane of F₂, and leaves it partly filled, with F)", "on_the_relaxed_bare_face": "each element's outermost atom lies at a depth of 0.0 Å for F, 1.4 Å for Sn and 1.6 Å for Ba", "hse06_gap_eV": 7.75, "r2scan_rvv10_gap_without_spin_orbit_coupling_eV": 6.27, "spin_orbit_coupling_included": true, "bare_ionisation_energy_eV": 11.16, "bare_electron_affinity_eV": 3.41}, "film": {"formula": "AlGaN2", "space_group": "Pmc2_1", "lattice_lengths_A": [3.141, 5.435, 5.088], "face": "(100)", "cells_in_the_ending": 1, "outer_planes_before_relaxing": "Al₂N₂, Ga₂N₂ at 1.6 Å", "on_the_relaxed_bare_face": "each element's outermost atom lies at a depth of 0.0 Å for N, 0.2 Å for Al and 1.6 Å for Ga", "note": "The lattice lengths are the unstrained crystal's, and the bare levels the strained film's.", "hse06_gap_eV": 4.39, "r2scan_rvv10_gap_without_spin_orbit_coupling_eV": 3.55, "spin_orbit_coupling_included": true, "bare_ionisation_energy_eV": 6.66, "bare_electron_affinity_eV": 2.27}, "fit": "2 cells of AlGaN₂(100) on 1 of BaSnF₆(10-10), with [01-1] along [0001], in 53.6 Å² and 168 atoms; the film is strained by +1.7% and −4.8% in the plane and +1.5% along its normal", "values": {"valence_offset_eV": 5.81, "conduction_offset_eV": 2.45, "work_of_separation_J_per_m2": 1.59, "shortest_distance_across_A": 1.72, "interface_dipole_eV": 1.31, "alignment": "staggered (type II), with the lower conduction edge in BaSnF₆ and the higher valence edge in AlGaN₂"}, "standard_errors": {}, "definitions": {"valence_offset_eV": "The film's valence edge less the substrate's.", "conduction_offset_eV": "The film's conduction edge less the substrate's.", "work_of_separation_J_per_m2": "The energy to part the interface into two relaxed slabs, with the film still strained.", "shortest_distance_across_A": "The shortest distance between an atom of the substrate and one of the film.", "interface_dipole_eV": "How far joining raises the film's levels against the substrate's, from where a common vacuum level puts them."}, "search": ["the learned potential PET-MAD, with D3's dispersion, relaxed 64 placings of 2 pairs of endings, and has a work of separation of 1.79 J/m² for this one", "BaSnF₆ ends, before relaxing and in one cell of its face, in F, F at 0.4 Å, F at 1.1 Å, BaSn at 1.5 Å (the cut goes through a plane of F₂, and leaves it partly filled, with F)", "AlGaN₂ ends, before relaxing and in one cell of its face, in Al₂N₂, Ga₂N₂ at 1.6 Å", "AlGaN₂'s indices are on its ordered cell's axes, and its (100) is the (11-20) face of its parent wurtzite"], "other_endings": ["in the same DFT with AlGaN₂ ending in Ga₂N₂, Al₂N₂ at 1.6 Å, which ranks 0.54 J/m² behind: valence offset +4.70 eV, conduction offset +1.33 eV, dipole +0.45 eV and work of separation 1.04 J/m², with a bare ionisation energy of 6.92 eV for AlGaN₂ and Ga–F nearest across (its joined cell's furthest atom, of F, moved 1.28 Å; less sure, for a rearranged joined cell and the start of a reaction or of mixing)"], "bonding": "shortest distance across 1.72 Å (Al–F, the film's atom first); contacts within 1.17 times their covalent radii and 0.7 Å of both atoms' shortest: Al–F 7.5 per nm² at 1.72–1.95 Å, N–Sn 1.9 per nm² at 2.01 Å, N–Ba 1.9 per nm² at 2.68 Å", "structure": {"cell_A": [[7.318, 0.0, 0.0], [0.0, 7.32, 0.0], [0.0, 0.0, 51.84]], "symbols": "F F F Ba Sn F F F F F F Ba Sn F F F F F F Ba Sn F F F F F F Ba Sn F F F F F F Ba Sn F F F F F F Ba Sn F F F F F F Ba Sn F F F F F F Ba Sn F F F F F F Ba Sn F F F Ga Ga N N Al Al N N Ga Ga N N Al Al N N Ga Ga N N Al Al N N Ga Ga N N Al Al N N Ga Ga N N Al Al N N Ga Ga N N Al Al N N Ga Ga N N Al Al N N Ga Ga N N Al Al N N Ga Ga N N Al Al N N Ga Ga N N Al Al N N Ga Ga N N Al Al N N Ga Ga N N Al Al N N", "substrate_atoms": 72, "positions_from_the_learned_potential_A": [[4.75, 7.03, 6.65], [0.14, 1.07, 7.0], [0.07, 5.91, 7.72], [2.41, 7.28, 8.23], [6.12, 0.06, 8.02], [4.87, 1.55, 8.5], [7.18, 3.29, 8.83], [2.46, 4.73, 9.05], [4.92, 6.19, 9.13], [7.25, 0.45, 9.63], [2.41, 2.18, 9.7], [4.91, 3.66, 10.27], [1.2, 3.68, 10.19], [0.05, 5.21, 10.68], [2.44, 6.92, 10.9], [4.85, 1.09, 11.28], [0.04, 2.61, 11.4], [2.48, 4.05, 11.65], [4.88, 5.83, 11.98], [7.3, 0.03, 12.35], [3.65, 0.0, 12.4], [2.43, 1.5, 12.78], [4.87, 3.24, 13.01], [0.01, 4.75, 13.4], [2.43, 6.23, 13.5], [4.89, 0.42, 13.89], [0.01, 2.16, 14.12], [2.44, 3.66, 14.51], [6.1, 3.66, 14.51], [4.87, 5.16, 14.89], [7.31, 6.9, 15.12], [2.45, 1.09, 15.51], [4.87, 2.57, 15.61], [0.01, 4.08, 16.0], [2.45, 5.82, 16.23], [4.88, 0.0, 16.62], [1.22, 0.0, 16.62], [7.31, 1.5, 17.01], [2.43, 3.24, 17.24], [4.89, 4.75, 17.63], [7.31, 6.23, 17.73], [2.45, 0.42, 18.11], [4.89, 2.16, 18.34], [7.32, 3.66, 18.73], [3.66, 3.66, 18.73], [2.43, 5.16, 19.12], [4.87, 6.9, 19.35], [0.01, 1.09, 19.74], [2.43, 2.57, 19.84], [4.89, 4.08, 20.23], [0.02, 5.79, 20.48], [2.44, 0.02, 20.76], [6.12, 7.29, 20.82], [4.89, 1.46, 21.29], [0.02, 3.29, 21.61], [2.4, 4.86, 21.96], [4.96, 6.23, 22.04], [0.04, 0.4, 22.31], [2.41, 2.13, 22.55], [4.91, 3.61, 22.85], [1.29, 3.67, 23.09], [7.32, 5.11, 23.58], [2.39, 7.2, 24.43], [4.6, 1.07, 24.23], [0.04, 2.58, 24.18], [2.73, 3.96, 24.39], [5.07, 6.18, 26.01], [7.17, 0.06, 24.97], [3.55, 0.59, 25.85], [2.08, 2.01, 26.22], [1.34, 5.6, 26.25], [5.16, 1.74, 26.44], [3.47, 1.1, 45.02], [6.32, 0.29, 45.02], [2.04, 2.22, 45.19], [5.2, 1.72, 45.19], [1.02, 2.1, 43.64], [1.65, 6.4, 43.64], [7.02, 3.46, 43.62], [0.3, 0.4, 43.62], [3.45, 0.9, 42.0], [6.52, 0.31, 42.0], [2.02, 2.24, 42.02], [5.18, 1.74, 42.02], [1.03, 2.12, 40.43], [1.64, 6.39, 40.43], [7.01, 3.46, 40.43], [0.3, 0.41, 40.43], [3.45, 0.89, 38.84], [6.53, 0.31, 38.84], [2.03, 2.24, 38.84], [5.17, 1.73, 38.84], [1.04, 2.13, 37.24], [1.63, 6.39, 37.24], [7.01, 3.46, 37.24], [0.3, 0.42, 37.24], [3.45, 0.89, 35.65], [6.53, 0.31, 35.65], [2.03, 2.24, 35.65], [5.17, 1.73, 35.65], [1.04, 2.13, 34.06], [1.63, 6.39, 34.06], [7.01, 3.46, 34.06], [0.3, 0.42, 34.06], [3.45, 0.89, 32.46], [6.53, 0.32, 32.45], [2.03, 2.25, 32.47], [5.17, 1.73, 32.48], [1.03, 2.13, 30.88], [1.63, 6.39, 30.88], [7.0, 3.47, 30.89], [0.3, 0.42, 30.88], [3.44, 0.92, 29.3], [6.54, 0.33, 29.23], [2.04, 2.24, 29.3], [5.16, 1.71, 29.32], [0.97, 2.13, 27.76], [1.53, 6.38, 27.77], [7.05, 3.44, 27.72], [0.32, 0.42, 27.69], [7.13, 4.76, 45.02], [2.66, 3.95, 45.02], [5.69, 5.88, 45.19], [1.54, 5.38, 45.19], [4.68, 5.76, 43.64], [5.31, 2.74, 43.64], [3.36, 7.12, 43.62], [3.96, 4.06, 43.62], [7.11, 4.56, 42.0], [2.86, 3.97, 42.0], [5.68, 5.9, 42.02], [1.52, 5.4, 42.02], [4.69, 5.78, 40.43], [5.3, 2.73, 40.43], [3.35, 7.12, 40.43], [3.96, 4.07, 40.43], [7.11, 4.55, 38.84], [2.87, 3.97, 38.84], [5.69, 5.9, 38.84], [1.51, 5.39, 38.84], [4.7, 5.79, 37.24], [5.29, 2.73, 37.24], [3.35, 7.12, 37.24], [3.95, 4.08, 37.24], [7.11, 4.55, 35.65], [2.87, 3.97, 35.65], [5.69, 5.9, 35.65], [1.51, 5.39, 35.65], [4.7, 5.79, 34.06], [5.29, 2.73, 34.06], [3.35, 7.12, 34.06], [3.95, 4.08, 34.06], [7.11, 4.56, 32.46], [2.87, 3.98, 32.46], [5.69, 5.91, 32.47], [1.51, 5.4, 32.48], [4.7, 5.78, 30.86], [5.3, 2.73, 30.89], [3.35, 7.11, 30.87], [3.96, 4.08, 30.89], [7.12, 4.53, 29.25], [2.89, 3.96, 29.25], [5.7, 5.92, 29.25], [1.53, 5.38, 29.32], [4.62, 5.69, 27.74], [5.35, 2.86, 27.84], [3.3, 7.08, 27.68], [3.98, 4.03, 27.74]], "relaxed_positions_A": [[4.75, 7.03, 6.65], [0.14, 1.07, 7.0], [0.07, 5.91, 7.72], [2.41, 7.28, 8.23], [6.12, 0.06, 8.02], [4.87, 1.55, 8.5], [7.18, 3.29, 8.83], [2.46, 4.73, 9.05], [4.92, 6.19, 9.13], [7.25, 0.45, 9.63], [2.41, 2.18, 9.7], [4.91, 3.66, 10.27], [1.2, 3.68, 10.19], [0.05, 5.21, 10.68], [2.44, 6.92, 10.9], [4.85, 1.09, 11.28], [0.04, 2.61, 11.4], [2.48, 4.05, 11.65], [4.88, 5.83, 11.98], [7.3, 0.03, 12.35], [3.65, 0.0, 12.4], [2.43, 1.5, 12.78], [4.87, 3.24, 13.01], [0.01, 4.75, 13.4], [2.43, 6.23, 13.5], [4.89, 0.42, 13.89], [0.01, 2.16, 14.12], [2.44, 3.66, 14.51], [6.1, 3.66, 14.51], [4.87, 5.16, 14.89], [7.31, 6.9, 15.12], [2.45, 1.09, 15.51], [4.87, 2.57, 15.61], [0.01, 4.08, 16.0], [2.45, 5.82, 16.23], [4.88, 0.0, 16.62], [1.22, 0.0, 16.62], [7.31, 1.5, 17.01], [2.43, 3.24, 17.24], [4.89, 4.75, 17.63], [7.31, 6.23, 17.73], [2.45, 0.42, 18.11], [4.89, 2.16, 18.34], [7.32, 3.66, 18.73], [3.66, 3.66, 18.73], [2.43, 5.16, 19.12], [4.87, 6.9, 19.35], [0.01, 1.09, 19.74], [2.43, 2.57, 19.84], [4.89, 4.08, 20.23], [0.01, 5.81, 20.44], [2.45, 0.03, 20.89], [6.11, 7.3, 20.83], [4.9, 1.48, 21.27], [0.02, 3.31, 21.54], [2.38, 4.87, 21.91], [4.94, 6.23, 22.01], [0.05, 0.42, 22.28], [2.39, 2.18, 22.53], [4.89, 3.6, 22.95], [1.24, 3.72, 23.06], [7.27, 5.16, 23.47], [2.4, 7.19, 24.28], [4.58, 1.09, 24.13], [-0.04, 2.62, 24.1], [2.67, 4.02, 24.34], [5.05, 6.16, 25.88], [7.16, 0.1, 24.98], [3.54, 0.53, 25.76], [2.06, 1.95, 26.08], [1.36, 5.63, 26.15], [5.15, 1.7, 26.35], [3.48, 1.07, 44.95], [6.33, 0.26, 44.95], [2.04, 2.19, 45.12], [5.2, 1.7, 45.12], [1.03, 2.08, 43.57], [1.66, 6.37, 43.57], [7.02, 3.43, 43.55], [0.31, 0.38, 43.54], [3.46, 0.87, 41.93], [6.53, 0.28, 41.93], [2.02, 2.22, 41.95], [5.18, 1.72, 41.95], [1.04, 2.1, 40.35], [1.64, 6.36, 40.35], [7.01, 3.43, 40.36], [0.31, 0.39, 40.36], [3.45, 0.86, 38.77], [6.53, 0.29, 38.77], [2.04, 2.22, 38.77], [5.17, 1.71, 38.77], [1.04, 2.1, 37.17], [1.64, 6.37, 37.17], [7.01, 3.44, 37.17], [0.3, 0.4, 37.17], [3.45, 0.86, 35.58], [6.53, 0.29, 35.58], [2.04, 2.22, 35.58], [5.17, 1.71, 35.58], [1.04, 2.1, 33.99], [1.64, 6.37, 33.98], [7.01, 3.44, 33.98], [0.3, 0.4, 33.98], [3.45, 0.87, 32.39], [6.53, 0.29, 32.39], [2.03, 2.22, 32.39], [5.17, 1.71, 32.4], [1.03, 2.1, 30.8], [1.63, 6.37, 30.81], [7.01, 3.45, 30.8], [0.3, 0.39, 30.79], [3.45, 0.9, 29.23], [6.54, 0.3, 29.16], [2.04, 2.22, 29.21], [5.17, 1.7, 29.23], [0.96, 2.11, 27.69], [1.53, 6.36, 27.7], [7.05, 3.43, 27.61], [0.31, 0.4, 27.6], [7.14, 4.73, 44.95], [2.67, 3.92, 44.95], [5.7, 5.85, 45.12], [1.55, 5.36, 45.12], [4.69, 5.74, 43.57], [5.32, 2.71, 43.57], [3.36, 7.09, 43.55], [3.97, 4.04, 43.54], [7.12, 4.53, 41.93], [2.87, 3.94, 41.93], [5.68, 5.88, 41.95], [1.52, 5.38, 41.95], [4.7, 5.76, 40.35], [5.3, 2.7, 40.35], [3.35, 7.09, 40.36], [3.97, 4.05, 40.36], [7.11, 4.52, 38.77], [2.87, 3.95, 38.77], [5.7, 5.88, 38.77], [1.51, 5.37, 38.77], [4.7, 5.76, 37.17], [5.3, 2.71, 37.17], [3.35, 7.1, 37.17], [3.96, 4.06, 37.17], [7.11, 4.52, 35.58], [2.87, 3.95, 35.58], [5.7, 5.88, 35.58], [1.51, 5.37, 35.58], [4.7, 5.76, 33.99], [5.3, 2.71, 33.98], [3.35, 7.1, 33.98], [3.96, 4.06, 33.98], [7.11, 4.53, 32.39], [2.87, 3.95, 32.39], [5.69, 5.89, 32.38], [1.52, 5.38, 32.4], [4.7, 5.76, 30.78], [5.3, 2.71, 30.82], [3.35, 7.09, 30.78], [3.96, 4.05, 30.8], [7.12, 4.51, 29.16], [2.9, 3.94, 29.16], [5.69, 5.9, 29.16], [1.53, 5.36, 29.23], [4.61, 5.66, 27.65], [5.35, 2.83, 27.75], [3.31, 7.06, 27.59], [3.98, 4.0, 27.61]], "largest_force_eV_per_A": 0.069}, "notes_on_the_results": {"warnings": ["BaSnF₆'s bare levels, and so the dipole, are those of its partly filled plane, and may be far from a real surface's. So may the line-up, where the crystals hardly bond.", "The joined cell has rearranged, moving an atom of F in BaSnF₆ by 1.3 Å, and another search could end elsewhere.", "The crystals have begun to react or mix, and the values include that. These atoms have lost at least half of their shortest bonds to their own crystal, and are bonded to the other: 1 F of BaSnF₆ (from Sn to Al)."]}, "run_times": ["structure search with the learned potential PET-MAD and D3 (168 atoms): 568 s on 16 vCPUs (AMD EPYC).", "r²SCAN+rVV10 potentials and edges of a bulk crystal in our DFT code, 2 runs (8 atoms): 5 to 6 s each on 16 vCPUs (AMD EPYC).", "HSE06 band edges of a bulk crystal in our DFT code, 2 runs (8 atoms): 7 to 8 s each on 16 vCPUs (AMD EPYC).", "r²SCAN+rVV10 relaxation of a slab in our DFT code, 5 runs (72 to 168 atoms): 40 to 513 s each on 16 vCPUs (AMD EPYC, Intel Xeon).", "r²SCAN+rVV10 single point of a slab in our DFT code, 5 runs (72 to 168 atoms): 88 to 445 s each on 16 vCPUs (Intel Xeon)."]}